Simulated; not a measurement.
{"material": "P2₁/c LaVO₄(001) on F-43m YPtSb(110)", "family": "junctions of semiconductors and insulators", "design": {"substrate": "YPtSb", "film": "LaVO4", "fit": 1}, "method": "One abrupt interface between two stoichiometric slabs in vacuum, at 0 K, with the film strained to the substrate. Each crystal was relaxed beforehand in r²SCAN+rVV10 in VASP. The learned potential PET-MAD ranked its faces and endings, and with D3 chose the arrangement, and but for a ferromagnet set the film's thinning and inner displacements and each slab's far face, which DFT holds as they are. r²SCAN+rVV10 in our DFT code (PAW, 480 eV, dipole correction) relaxed up to 6 Å on each side of the interface, and the same atoms of each slab alone, for up to three pairs of endings. The values are those of the pair with the highest work of separation less what its two cuts cost in the potential. Band edges are those of the unstrained bulk crystals in HSE06, plus any spin–orbit shift from r²SCAN in VASP, lined up by the atoms' potentials in each slab's middle, and followed to the interface along any field there.", "check_against_measurements": {"summary": "The valence offsets were compared with published measurements on 103 pairs, whatever face was measured, and the conduction offsets on 40, many of them derived from measured gaps. They were 0.91 and 0.93 eV off (root mean square). Half of the valence offsets were within 0.38 eV, but 19 missed by over 1 eV, and the worst by 3.9 eV. Sorted afterwards, those with a face that is said to be made neutral by a partly filled plane, or with a warning of a field, did no better than predicting no change, and those with a gap of over 6 eV were about 1.2 eV off. The work and the dipole are unchecked. About a fifth of the library was added after this comparison: most of its magnets, ordered alloys and semimetals, every crystal of over 24 atoms, and those with Pr, Nd or a noble gas.", "properties": {"valence offset": {"bar": "missed, with a mean error in a change of 0.92 eV, against a bar of 0.35 and 1.76 for predicting no change", "least_change_taken_as_resolved": "0.95 eV"}, "conduction offset": {"bar": "missed, with a mean error in a change of 0.70 eV, against a bar of 0.35 and 1.42 for predicting no change", "least_change_taken_as_resolved": "0.95 eV"}}}, "known_limit": "Our DFT code often warns that a k-mesh, which is shifted off Γ, lacks the crystal's symmetry. For 107 bulk crystals with that warning, the HSE06 gaps were within 0.1 eV of VASP's. Its effect on the slabs is untested.", "warnings": ["Nothing tests whether the two crystals would react, or whether this interface could be grown. Other faces, endings or oxygen contents can give very different values."], "substrate": {"formula": "YPtSb", "space_group": "F-43m", "lattice_lengths_A": [6.566, 6.566, 6.566], "face": "(110)", "cells_in_the_ending": 1, "outer_planes_before_relaxing": "YPtSb, YPtSb at 2.3 Å", "hse06_gap_eV": 0.64, "spin_orbit_coupling_included": true, "bare_ionisation_energy_eV": 3.65, "bare_electron_affinity_eV": 3.0}, "film": {"formula": "LaVO4", "space_group": "P2_1/c", "lattice_lengths_A": [6.707, 7.258, 8.361], "face": "(001)", "cells_in_the_ending": 1, "outer_planes_before_relaxing": "O, O₂ at 0.7 Å, LaV at 1.3 Å, LaO₂ at 1.6 Å", "hse06_gap_eV": 5.12, "spin_orbit_coupling_included": true, "bare_ionisation_energy_eV": 8.6, "bare_electron_affinity_eV": 3.48}, "fit": "2 cells of LaVO₄(001) on 3 of YPtSb(110), with [100] along [001], in 91.4 Å² and 234 atoms; the film is strained by −2.1% and −4.0% in the plane and +3.1% along its normal", "values": {"valence_offset_eV": -4.61, "conduction_offset_eV": -0.13, "work_of_separation_J_per_m2": 1.34, "shortest_distance_across_A": 2.2, "interface_dipole_eV": 0.35, "alignment": "between types I and II, as the two conduction edges are nearly level"}, "standard_errors": {}, "definitions": {"valence_offset_eV": "The film's valence edge less the substrate's.", "conduction_offset_eV": "The film's conduction edge less the substrate's.", "work_of_separation_J_per_m2": "The energy to part the interface into two relaxed slabs, with the film still strained.", "shortest_distance_across_A": "The shortest distance between an atom of the substrate and one of the film.", "interface_dipole_eV": "How far joining raises the film's levels against the substrate's, from where a common vacuum level puts them."}, "search": ["the learned potential PET-MAD, with D3's dispersion, relaxed 32 placings, and has a work of separation of 1.42 J/m² for this one", "YPtSb ends, before relaxing and in one cell of its face, in YPtSb, YPtSb at 2.3 Å", "LaVO₄ ends, before relaxing and in one cell of its face, in O, O₂ at 0.7 Å, LaV at 1.3 Å, LaO₂ at 1.6 Å"], "other_endings": [], "bonding": "shortest distance across 2.20 Å (O–Y, the film's atom first); contacts within 1.17 times their covalent radii and 0.7 Å of both atoms' shortest: O–Y 6.6 per nm² at 2.20–2.92 Å, La–Sb 4.4 per nm² at 3.28–3.90 Å, La–Pt 2.2 per nm² at 3.41–3.98 Å", "structure": {"cell_A": [[0.0, 6.566, 0.0], [-13.928, 0.0, 0.0], [0.0, 0.0, 57.6]], "symbols": "Y Pt Sb Y Pt Sb Y Pt Sb Y Pt Sb Y Pt Sb Y Pt Sb Y Pt Sb Y Pt Sb Y Pt Sb Y Pt Sb Y Pt Sb Y Pt Sb Y Pt Sb Y Pt Sb Y Pt Sb Y Pt Sb Y Pt Sb Y Pt Sb Y Pt Sb Y Pt Sb Y Pt Sb Y Pt Sb Y Pt Sb Y Pt Sb Y Pt Sb Y Pt Sb Y Pt Sb Y Pt Sb Y Pt Sb Y Pt Sb O O O V La O O La V O O O O O O V La O O La V O O O O O O V La O O La V O O O O O O V La O O La V O O O O O O V La O O La V O O O O O O V La O O La V O O O O O O V La O O La V O O O O O O V La O O La V O O O O O O V La O O La V O O O O O O V La O O La V O O O O O O V La O O La V O O O O O O V La O O La V O O O", "substrate_atoms": 90, "positions_from_the_learned_potential_A": [[-6.96, 3.27, 7.23], [-9.28, 4.96, 7.42], [-6.96, 6.56, 7.13], [-9.28, 0.02, 9.55], [-6.97, 1.68, 9.53], [-9.29, 3.27, 9.56], [-6.96, 3.28, 11.87], [-9.28, 4.92, 11.87], [-6.96, 0.0, 11.87], [-9.28, 6.57, 14.19], [-6.96, 1.64, 14.19], [-9.28, 3.28, 14.19], [-6.96, 3.28, 16.51], [-9.28, 4.92, 16.51], [-6.96, 0.0, 16.51], [-9.28, 0.0, 18.83], [-6.96, 1.64, 18.83], [-9.28, 3.28, 18.83], [-6.96, 3.28, 21.16], [-9.28, 4.92, 21.16], [-6.96, 6.57, 21.16], [-9.28, 0.0, 23.48], [-6.96, 1.64, 23.48], [-9.28, 3.28, 23.48], [-6.99, 3.31, 25.75], [-9.29, 5.0, 25.86], [-6.98, 6.53, 25.81], [-9.41, 6.46, 28.32], [-7.0, 1.68, 27.86], [-9.23, 3.2, 28.18], [-2.32, 3.27, 7.23], [-4.64, 4.96, 7.42], [-2.32, 6.56, 7.13], [-4.64, 0.02, 9.55], [-2.32, 1.68, 9.53], [-4.64, 3.27, 9.56], [-2.32, 3.28, 11.87], [-4.64, 4.92, 11.87], [-2.32, 0.0, 11.87], [-4.64, 6.57, 14.19], [-2.32, 1.64, 14.19], [-4.64, 3.28, 14.19], [-2.32, 3.28, 16.51], [-4.64, 4.92, 16.51], [-2.32, 0.0, 16.51], [-4.64, 0.0, 18.83], [-2.32, 1.64, 18.83], [-4.64, 3.28, 18.83], [-2.32, 3.28, 21.16], [-4.64, 4.92, 21.16], [-2.32, 6.57, 21.16], [-4.64, 0.0, 23.48], [-2.32, 1.64, 23.48], [-4.64, 3.28, 23.48], [-2.28, 3.33, 25.76], [-4.63, 4.96, 25.79], [-2.3, 0.0, 25.83], [-4.62, 0.02, 28.11], [-2.25, 1.73, 27.92], [-4.65, 3.21, 27.99], [-11.6, 3.27, 7.23], [-13.93, 4.96, 7.42], [-11.61, 6.56, 7.13], [-13.93, 0.02, 9.55], [-11.61, 1.68, 9.53], [-0.0, 3.27, 9.56], [-11.61, 3.28, 11.87], [0.0, 4.92, 11.87], [-11.61, 0.0, 11.87], [0.0, 6.57, 14.19], [-11.61, 1.64, 14.19], [0.0, 3.28, 14.19], [-11.61, 3.28, 16.51], [0.0, 4.92, 16.51], [-11.61, 0.0, 16.51], [0.0, 0.0, 18.83], [-11.61, 1.64, 18.83], [0.0, 3.28, 18.83], [-11.61, 3.28, 21.16], [0.0, 4.92, 21.16], [-11.61, 6.57, 21.16], [0.0, 0.0, 23.48], [-11.61, 1.64, 23.48], [0.0, 3.28, 23.48], [-11.61, 3.39, 25.71], [-0.0, 5.06, 25.92], [-11.62, 0.05, 25.82], [-13.85, 0.04, 28.43], [-11.59, 1.88, 27.86], [-0.01, 3.31, 28.09], [-2.46, 5.43, 50.47], [-0.94, 3.06, 49.79], [-5.47, 4.94, 49.74], [-2.22, 4.13, 49.43], [-2.28, 0.79, 49.01], [-13.91, 0.63, 48.89], [-3.49, 2.95, 49.22], [-5.79, 2.81, 48.55], [-5.75, 6.01, 48.52], [-1.91, 5.03, 48.0], [-4.46, 0.52, 48.15], [-6.02, 5.0, 47.16], [-0.75, 2.67, 46.96], [-2.41, 0.61, 46.33], [-4.98, 2.43, 46.25], [-1.16, 1.6, 45.71], [-1.09, 4.86, 45.67], [-3.44, 4.67, 45.38], [-6.93, 0.45, 45.29], [-4.58, 0.24, 45.11], [-4.64, 3.52, 44.98], [-1.53, 2.65, 44.46], [-5.91, 4.49, 44.43], [-4.3, 2.48, 43.7], [-2.68, 0.22, 43.53], [-1.08, 4.77, 42.81], [-5.45, 0.06, 42.78], [-2.32, 5.77, 42.23], [-2.39, 2.47, 42.1], [-0.02, 2.25, 41.91], [-3.52, 4.62, 41.81], [-5.88, 4.42, 41.64], [-5.78, 1.11, 41.49], [-1.91, 0.28, 40.98], [-4.54, 2.13, 40.94], [-6.17, 0.07, 40.21], [-0.82, 4.42, 40.04], [-2.44, 2.36, 39.31], [-5.07, 4.2, 39.26], [-1.19, 3.37, 38.75], [-1.11, 0.07, 38.61], [-3.46, 6.43, 38.44], [-6.96, 2.23, 38.34], [-4.6, 2.02, 38.14], [-4.66, 5.27, 38.02], [-1.53, 4.43, 37.47], [-5.91, 6.27, 37.44], [-4.3, 4.26, 36.72], [-2.68, 2.0, 36.55], [-1.08, 6.55, 35.82], [-5.45, 1.83, 35.79], [-2.32, 0.99, 35.26], [-2.34, 4.26, 35.21], [-13.93, 4.01, 34.86], [-3.52, 6.41, 34.83], [-5.89, 6.17, 34.75], [-5.76, 2.86, 34.5], [-1.9, 2.1, 34.03], [-4.42, 3.75, 33.94], [-6.15, 1.78, 33.24], [-1.0, 6.02, 33.02], [-2.38, 3.97, 31.78], [-5.18, 5.79, 32.46], [-1.04, 5.02, 31.64], [-1.12, 1.73, 31.76], [-3.51, 1.49, 31.77], [-6.96, 3.94, 31.31], [-4.64, 3.64, 31.28], [-4.69, 0.35, 31.31], [-1.07, 6.12, 30.33], [-5.91, 1.29, 30.58], [-4.11, 5.83, 30.11], [-9.42, 5.43, 50.47], [-7.9, 3.06, 49.79], [-12.44, 4.94, 49.74], [-9.18, 4.13, 49.43], [-9.24, 0.79, 49.01], [-6.94, 0.63, 48.89], [-10.46, 2.95, 49.22], [-12.75, 2.81, 48.55], [-12.71, 6.01, 48.52], [-8.87, 5.03, 48.0], [-11.42, 0.52, 48.15], [-12.98, 5.0, 47.16], [-7.71, 2.67, 46.96], [-9.38, 0.61, 46.33], [-11.94, 2.43, 46.25], [-8.12, 1.6, 45.71], [-8.05, 4.86, 45.67], [-10.4, 4.67, 45.38], [-13.9, 0.45, 45.29], [-11.55, 0.24, 45.11], [-11.61, 3.52, 44.98], [-8.49, 2.65, 44.46], [-12.87, 4.49, 44.43], [-11.26, 2.48, 43.7], [-9.65, 0.22, 43.53], [-8.04, 4.77, 42.81], [-12.42, 0.06, 42.78], [-9.28, 5.77, 42.23], [-9.35, 2.47, 42.1], [-6.98, 2.25, 41.91], [-10.49, 4.62, 41.81], [-12.84, 4.42, 41.64], [-12.75, 1.11, 41.49], [-8.87, 0.28, 40.98], [-11.5, 2.13, 40.94], [-13.13, 0.07, 40.21], [-7.78, 4.42, 40.04], [-9.41, 2.36, 39.31], [-12.03, 4.2, 39.26], [-8.16, 3.37, 38.75], [-8.07, 0.07, 38.61], [-10.42, 6.43, 38.44], [-13.92, 2.23, 38.34], [-11.56, 2.02, 38.14], [-11.62, 5.27, 38.02], [-8.49, 4.43, 37.47], [-12.87, 6.27, 37.44], [-11.26, 4.26, 36.72], [-9.65, 2.0, 36.55], [-8.04, 6.55, 35.82], [-12.42, 1.83, 35.79], [-9.29, 0.99, 35.25], [-9.35, 4.24, 35.18], [-6.96, 4.02, 34.86], [-10.48, 6.41, 34.81], [-12.83, 6.14, 34.66], [-12.73, 2.83, 34.47], [-8.88, 2.08, 34.0], [-11.43, 3.78, 33.94], [-13.11, 1.64, 33.29], [-7.95, 6.07, 32.96], [-9.49, 4.05, 31.91], [-12.0, 5.82, 32.21], [-8.2, 5.1, 31.59], [-8.1, 1.8, 31.69], [-10.46, 1.5, 31.37], [-13.74, 3.82, 31.65], [-11.58, 3.61, 30.79], [-11.66, 0.33, 30.98], [-8.43, 6.27, 30.34], [-12.99, 1.28, 30.47], [-11.31, 5.84, 29.64]], "relaxed_positions_A": [[-6.96, 3.27, 7.23], [-9.28, 4.96, 7.42], [-6.96, 6.56, 7.13], [-9.28, 0.02, 9.55], [-6.97, 1.68, 9.53], [-9.29, 3.27, 9.56], [-6.96, 3.28, 11.87], [-9.28, 4.92, 11.87], [-6.96, 0.0, 11.87], [-9.28, 6.57, 14.19], [-6.96, 1.64, 14.19], [-9.28, 3.28, 14.19], [-6.96, 3.28, 16.51], [-9.28, 4.92, 16.51], [-6.96, 0.0, 16.51], [-9.28, 0.0, 18.83], [-6.96, 1.64, 18.83], [-9.28, 3.28, 18.83], [-6.96, 3.28, 21.16], [-9.28, 4.92, 21.16], [-6.96, 6.57, 21.16], [-9.28, 0.0, 23.48], [-6.96, 1.64, 23.48], [-9.28, 3.28, 23.48], [-6.98, 3.28, 25.78], [-9.29, 4.98, 25.8], [-6.99, 6.51, 25.82], [-9.4, 6.42, 28.29], [-7.03, 1.61, 27.88], [-9.25, 3.19, 28.21], [-2.32, 3.27, 7.23], [-4.64, 4.96, 7.42], [-2.32, 6.56, 7.13], [-4.64, 0.02, 9.55], [-2.32, 1.68, 9.53], [-4.64, 3.27, 9.56], [-2.32, 3.28, 11.87], [-4.64, 4.92, 11.87], [-2.32, 0.0, 11.87], [-4.64, 6.57, 14.19], [-2.32, 1.64, 14.19], [-4.64, 3.28, 14.19], [-2.32, 3.28, 16.51], [-4.64, 4.92, 16.51], [-2.32, 0.0, 16.51], [-4.64, 0.0, 18.83], [-2.32, 1.64, 18.83], [-4.64, 3.28, 18.83], [-2.32, 3.28, 21.16], [-4.64, 4.92, 21.16], [-2.32, 6.57, 21.16], [-4.64, 0.0, 23.48], [-2.32, 1.64, 23.48], [-4.64, 3.28, 23.48], [-2.3, 3.31, 25.79], [-4.64, 4.96, 25.75], [-2.29, -0.02, 25.84], [-4.64, 0.0, 28.09], [-2.26, 1.69, 27.93], [-4.67, 3.21, 28.0], [-11.6, 3.27, 7.23], [-13.93, 4.96, 7.42], [-11.61, 6.56, 7.13], [-13.93, 0.02, 9.55], [-11.61, 1.68, 9.53], [-0.0, 3.27, 9.56], [-11.61, 3.28, 11.87], [0.0, 4.92, 11.87], [-11.61, 0.0, 11.87], [0.0, 6.57, 14.19], [-11.61, 1.64, 14.19], [0.0, 3.28, 14.19], [-11.61, 3.28, 16.51], [0.0, 4.92, 16.51], [-11.61, 0.0, 16.51], [0.0, 0.0, 18.83], [-11.61, 1.64, 18.83], [0.0, 3.28, 18.83], [-11.61, 3.28, 21.16], [0.0, 4.92, 21.16], [-11.61, 6.57, 21.16], [0.0, 0.0, 23.48], [-11.61, 1.64, 23.48], [0.0, 3.28, 23.48], [-11.61, 3.35, 25.76], [0.0, 5.03, 25.85], [-11.62, 0.01, 25.82], [-13.86, 0.01, 28.39], [-11.59, 1.81, 27.86], [0.0, 3.32, 28.14], [-2.44, 5.44, 50.48], [-0.92, 3.06, 49.8], [-5.46, 4.95, 49.74], [-2.2, 4.14, 49.43], [-2.26, 0.8, 49.02], [-13.89, 0.63, 48.9], [-3.48, 2.95, 49.23], [-5.77, 2.81, 48.55], [-5.73, 6.02, 48.52], [-1.89, 5.03, 48.01], [-4.44, 0.52, 48.16], [-6.0, 5.0, 47.16], [-0.73, 2.67, 46.96], [-2.4, 0.61, 46.34], [-4.96, 2.43, 46.25], [-1.14, 1.6, 45.72], [-1.07, 4.86, 45.68], [-3.42, 4.67, 45.39], [-6.92, 0.45, 45.3], [-4.57, 0.25, 45.12], [-4.63, 3.52, 44.99], [-1.51, 2.65, 44.46], [-5.89, 4.5, 44.43], [-4.28, 2.49, 43.71], [-2.67, 0.22, 43.54], [-1.06, 4.78, 42.81], [-5.44, 0.06, 42.78], [-2.3, 5.78, 42.24], [-2.37, 2.47, 42.11], [-0.0, 2.25, 41.92], [-3.51, 4.62, 41.82], [-5.86, 4.42, 41.65], [-5.77, 1.11, 41.5], [-1.89, 0.29, 40.99], [-4.52, 2.13, 40.94], [-6.15, 0.07, 40.22], [-0.8, 4.42, 40.04], [-2.43, 2.36, 39.32], [-5.05, 4.2, 39.27], [-1.18, 3.38, 38.76], [-1.09, 0.07, 38.61], [-3.44, 6.43, 38.45], [-6.94, 2.24, 38.34], [-4.58, 2.02, 38.15], [-4.64, 5.28, 38.02], [-1.51, 4.43, 37.48], [-5.89, 6.27, 37.44], [-4.28, 4.26, 36.72], [-2.67, 2.0, 36.55], [-1.06, 6.55, 35.83], [-5.44, 1.84, 35.8], [-2.3, 0.99, 35.26], [-2.32, 4.27, 35.18], [-13.92, 4.01, 34.88], [-3.52, 6.42, 34.85], [-5.89, 6.2, 34.7], [-5.74, 2.87, 34.51], [-1.88, 2.11, 34.04], [-4.4, 3.77, 33.95], [-6.14, 1.8, 33.24], [-1.03, 6.03, 33.05], [-2.37, 3.98, 31.77], [-5.19, 5.79, 32.44], [-1.03, 5.03, 31.66], [-1.12, 1.74, 31.75], [-3.5, 1.49, 31.74], [-6.98, 3.95, 31.31], [-4.64, 3.64, 31.25], [-4.69, 0.35, 31.27], [-1.04, 6.13, 30.35], [-5.91, 1.29, 30.54], [-4.09, 5.83, 30.08], [-9.41, 5.44, 50.48], [-7.88, 3.06, 49.8], [-12.42, 4.95, 49.74], [-9.16, 4.14, 49.43], [-9.22, 0.8, 49.02], [-6.93, 0.63, 48.9], [-10.44, 2.95, 49.23], [-12.74, 2.81, 48.55], [-12.7, 6.02, 48.52], [-8.85, 5.03, 48.01], [-11.41, 0.52, 48.16], [-12.97, 5.0, 47.16], [-7.7, 2.67, 46.96], [-9.36, 0.61, 46.34], [-11.93, 2.43, 46.25], [-8.11, 1.6, 45.72], [-8.04, 4.86, 45.68], [-10.38, 4.67, 45.39], [-13.88, 0.45, 45.3], [-11.53, 0.25, 45.12], [-11.59, 3.52, 44.99], [-8.48, 2.65, 44.46], [-12.85, 4.5, 44.43], [-11.24, 2.49, 43.71], [-9.63, 0.22, 43.54], [-8.02, 4.78, 42.81], [-12.4, 0.06, 42.78], [-9.27, 5.78, 42.24], [-9.33, 2.47, 42.11], [-6.97, 2.25, 41.92], [-10.47, 4.62, 41.82], [-12.82, 4.42, 41.65], [-12.73, 1.11, 41.5], [-8.86, 0.29, 40.99], [-11.48, 2.13, 40.94], [-13.11, 0.07, 40.22], [-7.76, 4.42, 40.04], [-9.39, 2.36, 39.32], [-12.01, 4.2, 39.27], [-8.14, 3.38, 38.76], [-8.06, 0.07, 38.61], [-10.41, 6.43, 38.45], [-13.91, 2.24, 38.34], [-11.54, 2.02, 38.15], [-11.61, 5.28, 38.02], [-8.48, 4.43, 37.48], [-12.85, 6.27, 37.44], [-11.24, 4.26, 36.72], [-9.63, 2.0, 36.55], [-8.02, 6.55, 35.83], [-12.4, 1.84, 35.8], [-9.27, 0.99, 35.25], [-9.33, 4.25, 35.14], [-6.95, 4.04, 34.87], [-10.48, 6.41, 34.83], [-12.82, 6.15, 34.61], [-12.73, 2.83, 34.48], [-8.87, 2.09, 34.01], [-11.43, 3.79, 33.98], [-13.12, 1.65, 33.3], [-7.95, 6.09, 32.98], [-9.51, 4.07, 31.96], [-12.02, 5.85, 32.18], [-8.22, 5.11, 31.61], [-8.11, 1.81, 31.67], [-10.47, 1.53, 31.35], [-13.73, 3.83, 31.71], [-11.58, 3.64, 30.74], [-11.66, 0.36, 30.95], [-8.46, 6.28, 30.35], [-12.98, 1.32, 30.44], [-11.31, 5.86, 29.61]], "largest_force_eV_per_A": 0.047}, "notes_on_the_results": {"warnings": ["In the slab of LaVO₄, the elements' potentials have shifted from the bulk's by amounts that differ by 0.33 eV, and their mean places its edges."]}, "run_times": ["structure search with the learned potential PET-MAD and D3 (234 atoms): 704 s on 16 vCPUs (AMD EPYC).", "r²SCAN+rVV10 potentials and edges of a bulk crystal in our DFT code, 2 runs (3 to 24 atoms): 6 to 20 s each on 16 vCPUs (AMD EPYC).", "HSE06 band edges of a bulk crystal in our DFT code (3 atoms): 9 s on 16 vCPUs (AMD EPYC).", "HSE06 band edges of a bulk crystal in our DFT code (24 atoms): 9 s on 60 vCPUs (AMD EPYC).", "r²SCAN+rVV10 relaxation of a slab in our DFT code, 3 runs (90 to 234 atoms): 114 to 1,596 s each on 16 vCPUs (AMD EPYC).", "r²SCAN+rVV10 single point of a slab in our DFT code, 3 runs (90 to 234 atoms): 52 to 671 s each on 16 vCPUs (AMD EPYC)."]}